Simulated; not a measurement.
{"series": "Thermal ALD on ScSi(010) from Sc(N(CH3)2)3", "what_changes": "the co-reactant", "about": "These values are gathered from the members' own records, and the series may have further members that aren't given here. A pair of members is compared in the methods that have both. The methods disagree on it if two put it in opposite orders, each by more than any stated margin, and it's otherwise too close to tell if one is within that margin. Signs are counted likewise. A percentage is null where the mean size is within the margin. Agreement between methods doesn't show that they're right.", "quantities": [{"quantity": "the width of the film's window of self-limited growth up to 400 °C, in K (25 for each temperature in it)", "methods_and_checks": ["Our own mean-field simulations of thermal ALD on one face of the film, every 25 °C from 50 to 650 °C, with rate constants from plane-wave DFT: rev-vdW-DF2's structures and vibrations, and each functional's single points. Doses are 10 Pa of the precursor for 2 s and 100 Pa of each co-reactant for 10 s. optB88-vdW is close kin to rev-vdW-DF2, and RPBE has no dispersion, which can give a molecule a false barrier to landing. The model has only the film's own surface and buries free carbon only where a quantity says so, so it can miss the decomposition that ends a real window. It assumes that by-products never return, so that an uphill cycle can run, that a dose of Si or B limits itself, and that just one layer of a compound film can react in a cycle, and mixes freely. It also assumes that H and a co-reactant's own species don't crowd the precursor's, though in DFT's layers they do. Many windows rest on that, so a note gives rev-vdW-DF2's value with shared crowding where it differs. Each cycle has its own list of steps, whose choice can change a carbon-bearing precursor's growth hundreds of times, and decide whether there is any. A full layer can jam, since a step's products need their whole size in it, which can give a false lack of growth. Growth can be very sensitive to those sizes: making one residue 7% smaller cut one cycle's a hundredfold, and giving fragments that differ only in H their own sizes, in place of one, moved some onsets by over 200 K, in several functionals alike. Growth counts as the film's where it's near its composition, the precursor doesn't go on depositing with its residues, and no one foreign solid stays favoured, with over one atom a nm² of its foreign elements on the face, through all the doses (in unlimited growth, the precursor's) of the last cycle, or of most of the last ones where they swing. One usually is after some dose, so a real film may be impure. Growth doesn't count as self-limited where a longer dose of the precursor, or of a co-reactant with Al or Zn, was found to raise the deposit steeply, to several layers. All four functionals put every checked deposition from a halide, a carbonyl or RuO4 too far uphill, by about half of its enthalpy's mean size, so a lack of growth, or etching, may be false even where they agree. This model missed our pass mark against published processes (70% of each outcome right, and temperatures within 50 K, better than guessing their median and 75% in order). So did an earlier version, whose cases guided its changes. It ran at its own doses, on flat faces, and is fitted to no case, but wasn't built blind to any. Growth counted, self-limited or not, at any temperature that the paper tried, unless one foreign solid stayed favoured. The figures are rev-vdW-DF2's. Its new cases are too few for a pass. Of 6 processes that grew the metal, it grew it in 3, but all of those are just old cases with one more dose. In 6 that grew an oxide or a nitride, it grew no metal, but nothing else either. For 7 precursors, its temperatures of decomposition were a mean 219 K from the published ones (42% of the absolute temperature; +162 K with its sign), or 120 K (23%; +40 K) if their carbon can become graphite, against 85 K for guessing their median. Many of the published ones are only upper bounds, and one is disputed. On the old cases, which are no test of the changes, it grew the metal in 19 of the 24 that did (RPBE in 4, and rev-vdW-DF2 in 2 if every adsorbate crowds every other), and wrongly in 3 of the 11 that didn't. It was off by 78 K (16%; +58 K) in 18 lowest reported temperatures of growth, against 47 K for guessing, and by 267 K (50%; +255 K) in 8 of decomposition, or 126 K (24%; +37 K) with graphite, against 86 K. Temperatures outside 50 to 650 °C count as those ends, and without graphite 9 of the 15 precursors didn't decompose below 650 °C. Most of the processes that grew the metal burn the ligands of Ru, Rh or Ir, and none confirms the model's growth from a chloride, or of a silicide or an aluminide. The model also missed our pass mark on published processes for Co, Cu, Ni, Pt, W and four nitrides, with no silicide or aluminide among them. They were listed beforehand, but the model was then changed after runs on closely related cycles, and a few weren't calculated. In rev-vdW-DF2 it grew the metal in 13 of 15 that did (7 if every adsorbate crowds every other, and 4 in RPBE), though two of those were only a Cu precursor's own decomposition. The count stayed at 13 until more of nitrogen's steps were added, which made it 14, but that came after these results had been seen, so the gain is no test. It grew the metal in just 2 of 12 more that had been set aside as poorer tests. It grew a conducting nitride in 2 of 10 that did, and only from 450 °C. Of 28 that gave an oxide, another nitride or nothing, it wrongly grew the conductor in 11 (4 with that crowding), and nothing in 14. With O₂ or O₃ as the only co-reactant, all 12 processes of Co, Cu, Ni and W really gave oxides, but it gave the metal in 7. It was off by a mean 122 K (23% of the absolute temperature; +89 K with its sign) in 11 lowest reported temperatures of growth, most of all on the nitrides, against 79 K for guessing their median. In 11 temperatures of decomposition, many only bounds and none on Cu or Ni, it was off by 264 K (51%; +264 K), or 135 K (26%; +84 K) with graphite, against 66 K. Those figures count as 650 °C the 2 that didn't grow below that, and the 7 that didn't decompose (1 with graphite)."], "members": [{"member": "Si2Cl6 and then H2", "note": "Any metal from the precursor by itself grows at this compound face's rates, though it would soon cover the face, so such growth may be false. The precursor's carbon has no sink in the model's main runs, so any that stays shuts the face, and limits the growth by assumption. A lack of deposition by the precursor alone, or a window's upper end, is therefore no sign that it's stable. In the other limit, if its carbon can also become graphite with no barrier, which may be too easy, the precursor alone first goes on depositing at 425 °C in rev-vdW-DF2. Only bare C atoms and chains become graphite, so any other fragments can jam the face, and delay that by over 100 K. Near or below the simulated amounts of N*, DFT's layers rebuild the face or react, so their saturation is unsure, and a real face may go on reacting.", "rev-vdW-DF2": 0.0, "r²SCAN+rVV10": 0.0, "optB88-vdW": 0.0, "RPBE": 0.0}, {"member": "Si2H6", "note": "Any metal from the precursor by itself grows at this compound face's rates, though it would soon cover the face, so such growth may be false. The precursor's carbon has no sink in the model's main runs, so any that stays shuts the face, and limits the growth by assumption. A lack of deposition by the precursor alone, or a window's upper end, is therefore no sign that it's stable. In the other limit, if its carbon can also become graphite with no barrier, which may be too easy, the precursor alone first goes on depositing at 425 °C in rev-vdW-DF2. Only bare C atoms and chains become graphite, so any other fragments can jam the face, and delay that by over 100 K.", "rev-vdW-DF2": 0.0, "r²SCAN+rVV10": 0.0, "optB88-vdW": 0.0, "RPBE": 0.0}, {"member": "Si3H8", "note": "Any metal from the precursor by itself grows at this compound face's rates, though it would soon cover the face, so such growth may be false. The precursor's carbon has no sink in the model's main runs, so any that stays shuts the face, and limits the growth by assumption. A lack of deposition by the precursor alone, or a window's upper end, is therefore no sign that it's stable. In the other limit, if its carbon can also become graphite with no barrier, which may be too easy, the precursor alone first goes on depositing at 425 °C in rev-vdW-DF2. Only bare C atoms and chains become graphite, so any other fragments can jam the face, and delay that by over 100 K.", "rev-vdW-DF2": 0.0, "r²SCAN+rVV10": 0.0, "optB88-vdW": 0.0, "RPBE": 0.0}, {"member": "SiCl4 and then H2", "note": "Any metal from the precursor by itself grows at this compound face's rates, though it would soon cover the face, so such growth may be false. The precursor's carbon has no sink in the model's main runs, so any that stays shuts the face, and limits the growth by assumption. A lack of deposition by the precursor alone, or a window's upper end, is therefore no sign that it's stable. In the other limit, if its carbon can also become graphite with no barrier, which may be too easy, the precursor alone first goes on depositing at 425 °C in rev-vdW-DF2. Only bare C atoms and chains become graphite, so any other fragments can jam the face, and delay that by over 100 K. Near or below the simulated amounts of Cl* and N*, DFT's layers rebuild the face or react, so their saturation is unsure, and a real face may go on reacting.", "rev-vdW-DF2": 0.0, "r²SCAN+rVV10": 0.0, "optB88-vdW": 0.0, "RPBE": 0.0}, {"member": "SiH2Cl2", "note": "Any metal from the precursor by itself grows at this compound face's rates, though it would soon cover the face, so such growth may be false. The precursor's carbon has no sink in the model's main runs, so any that stays shuts the face, and limits the growth by assumption. A lack of deposition by the precursor alone, or a window's upper end, is therefore no sign that it's stable. In the other limit, if its carbon can also become graphite with no barrier, which may be too easy, the precursor alone first goes on depositing at 425 °C in rev-vdW-DF2. Only bare C atoms and chains become graphite, so any other fragments can jam the face, and delay that by over 100 K.", "rev-vdW-DF2": 0.0, "r²SCAN+rVV10": 0.0, "optB88-vdW": 0.0, "RPBE": 0.0}, {"member": "SiH2I2", "note": "Any metal from the precursor by itself grows at this compound face's rates, though it would soon cover the face, so such growth may be false. The precursor's carbon has no sink in the model's main runs, so any that stays shuts the face, and limits the growth by assumption. A lack of deposition by the precursor alone, or a window's upper end, is therefore no sign that it's stable. In the other limit, if its carbon can also become graphite with no barrier, which may be too easy, the precursor alone first goes on depositing at 425 °C in rev-vdW-DF2. Only bare C atoms and chains become graphite, so any other fragments can jam the face, and delay that by over 100 K. ", "rev-vdW-DF2": 0.0, "r²SCAN+rVV10": 0.0, "optB88-vdW": 0.0, "RPBE": 0.0}, {"member": "SiH3CH3", "note": "Any metal from the precursor by itself grows at this compound face's rates, though it would soon cover the face, so such growth may be false. The precursor's carbon has no sink in the model's main runs, so any that stays shuts the face, and limits the growth by assumption. A lack of deposition by the precursor alone, or a window's upper end, is therefore no sign that it's stable. In the other limit, if its carbon can also become graphite with no barrier, which may be too easy, the precursor alone first goes on depositing at 425 °C in rev-vdW-DF2. Only bare C atoms and chains become graphite, so any other fragments can jam the face, and delay that by over 100 K.", "rev-vdW-DF2": 0.0, "r²SCAN+rVV10": 0.0, "optB88-vdW": 0.0, "RPBE": 0.0}, {"member": "SiH3Cl", "note": "Any metal from the precursor by itself grows at this compound face's rates, though it would soon cover the face, so such growth may be false. The precursor's carbon has no sink in the model's main runs, so any that stays shuts the face, and limits the growth by assumption. A lack of deposition by the precursor alone, or a window's upper end, is therefore no sign that it's stable. In the other limit, if its carbon can also become graphite with no barrier, which may be too easy, the precursor alone first goes on depositing at 425 °C in rev-vdW-DF2. Only bare C atoms and chains become graphite, so any other fragments can jam the face, and delay that by over 100 K.", "rev-vdW-DF2": 0.0, "r²SCAN+rVV10": 0.0, "optB88-vdW": 0.0, "RPBE": 0.0}, {"member": "SiH3N(CH3)2", "note": "Any metal from the precursor by itself grows at this compound face's rates, though it would soon cover the face, so such growth may be false. The precursor's carbon has no sink in the model's main runs, so any that stays shuts the face, and limits the growth by assumption. A lack of deposition by the precursor alone, or a window's upper end, is therefore no sign that it's stable. In the other limit, if its carbon can also become graphite with no barrier, which may be too easy, the precursor alone first goes on depositing at 425 °C in rev-vdW-DF2. Only bare C atoms and chains become graphite, so any other fragments can jam the face, and delay that by over 100 K.", "rev-vdW-DF2": 0.0, "r²SCAN+rVV10": 0.0, "optB88-vdW": 0.0, "RPBE": 0.0}, {"member": "SiH4", "note": "Any metal from the precursor by itself grows at this compound face's rates, though it would soon cover the face, so such growth may be false. The precursor's carbon has no sink in the model's main runs, so any that stays shuts the face, and limits the growth by assumption. A lack of deposition by the precursor alone, or a window's upper end, is therefore no sign that it's stable. In the other limit, if its carbon can also become graphite with no barrier, which may be too easy, the precursor alone first goes on depositing at 425 °C in rev-vdW-DF2. Only bare C atoms and chains become graphite, so any other fragments can jam the face, and delay that by over 100 K.", "rev-vdW-DF2": 0.0, "r²SCAN+rVV10": 0.0, "optB88-vdW": 0.0, "RPBE": 0.0}, {"member": "SiH4 and then H2", "note": "Any metal from the precursor by itself grows at this compound face's rates, though it would soon cover the face, so such growth may be false. The precursor's carbon has no sink in the model's main runs, so any that stays shuts the face, and limits the growth by assumption. A lack of deposition by the precursor alone, or a window's upper end, is therefore no sign that it's stable. In the other limit, if its carbon can also become graphite with no barrier, which may be too easy, the precursor alone first goes on depositing at 425 °C in rev-vdW-DF2. Only bare C atoms and chains become graphite, so any other fragments can jam the face, and delay that by over 100 K. Near or below the simulated amounts of N*, DFT's layers rebuild the face or react, so their saturation is unsure, and a real face may go on reacting.", "rev-vdW-DF2": 0.0, "r²SCAN+rVV10": 0.0, "optB88-vdW": 0.0, "RPBE": 0.0}, {"member": "SiHCl3 and then H2", "note": "Any metal from the precursor by itself grows at this compound face's rates, though it would soon cover the face, so such growth may be false. The precursor's carbon has no sink in the model's main runs, so any that stays shuts the face, and limits the growth by assumption. A lack of deposition by the precursor alone, or a window's upper end, is therefore no sign that it's stable. In the other limit, if its carbon can also become graphite with no barrier, which may be too easy, the precursor alone first goes on depositing at 425 °C in rev-vdW-DF2. Only bare C atoms and chains become graphite, so any other fragments can jam the face, and delay that by over 100 K. Near or below the simulated amounts of N*, DFT's layers rebuild the face or react, so their saturation is unsure, and a real face may go on reacting.", "rev-vdW-DF2": 0.0, "r²SCAN+rVV10": 0.0, "optB88-vdW": 0.0, "RPBE": 0.0}], "agreement": {"margin": 25.0, "all methods but RPBE": {"on_each_member's_sign": {"agree": 0, "disagree": 0, "too_close_to_tell": 12}, "on_each_pair's_order": {"agree": 0, "disagree": 0, "too_close_to_tell": 66}}, "all methods": {"on_each_member's_sign": {"agree": 0, "disagree": 0, "too_close_to_tell": 12}, "on_each_pair's_order": {"agree": 0, "disagree": 0, "too_close_to_tell": 66}}, "r²SCAN+rVV10 against rev-vdW-DF2": {"on_each_member's_sign": {"agree": 0, "disagree": 0, "too_close_to_tell": 12}, "on_each_pair's_order": {"agree": 0, "disagree": 0, "too_close_to_tell": 66}, "mean_difference": 0.0, "mean_absolute_difference_as_percent_of_the_mean_size": null, "mean_absolute_difference_in_changes_between_members_as_percent_of_their_mean_size": null}, "optB88-vdW against rev-vdW-DF2": {"on_each_member's_sign": {"agree": 0, "disagree": 0, "too_close_to_tell": 12}, "on_each_pair's_order": {"agree": 0, "disagree": 0, "too_close_to_tell": 66}, "mean_difference": 0.0, "mean_absolute_difference_as_percent_of_the_mean_size": null, "mean_absolute_difference_in_changes_between_members_as_percent_of_their_mean_size": null}, "RPBE against rev-vdW-DF2": {"on_each_member's_sign": {"agree": 0, "disagree": 0, "too_close_to_tell": 12}, "on_each_pair's_order": {"agree": 0, "disagree": 0, "too_close_to_tell": 66}, "mean_difference": 0.0, "mean_absolute_difference_as_percent_of_the_mean_size": null, "mean_absolute_difference_in_changes_between_members_as_percent_of_their_mean_size": null}}}]}